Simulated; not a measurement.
{"material": "R-3m Ti₅Al₂C₃(0001) on P4₂/mnm SnO₂(110)", "family": "metals on semiconductors and insulators", "design": {"substrate": "SnO2", "film": "Ti5Al2C3", "fit": 1}, "method": "One abrupt interface between two stoichiometric slabs in vacuum, at 0 K, with the film strained to the substrate. Indices are on the axes of each space group's standard setting. Each crystal was relaxed beforehand in r²SCAN+rVV10 in VASP. The learned potential PET-MAD ranked its faces and endings, and with D3 chose the arrangement, and but for magnetic metals and some other magnets set the film's thinning and inner displacements and each slab's far face, which DFT holds as they are. r²SCAN+rVV10 in our DFT code (PAW, 480 eV, dipole correction) relaxed up to 6 Å on each side of the interface, and the same atoms of each slab alone, for up to three pairs of endings. The values are those of the pair with the highest work of separation less the cost of its two cuts, which is the potential's less what the bare slabs gain in DFT. Band edges are those of the unstrained bulk crystals in HSE06, plus any spin–orbit shift from r²SCAN in VASP, lined up by the atoms' potentials in each slab's middle, and followed to the interface along any field there.", "check_against_measurements": {"summary": "The barriers were compared with published measurements on 249 pairs, whatever face was measured and with a pair's two barriers related by its measured gap, and were 0.45 eV off for electrons and 0.53 for holes (root mean square), with the largest misses on wide gaps. Their differences between two substrates under one metal beat predicting none, though for electrons only narrowly without the gaps of over 5 eV, but those between two metals on one substrate didn't: they were 0.44 eV off against 0.38, though 70% of those measured at 0.2 eV or more had the right sign. The works were compared with those of 62 pairs, mostly from liquid drops on ceramics or glass and then raised by 28% (the median by which the solid metals' calculated surface energies exceed their liquids' measured surface tensions), and were 0.76 J/m² too high on average, most of all on nitrides, SiC and diamond, and their differences were worse than predicting none (1.04 against 0.54 J/m²). The dipole is unchecked. Where two metals' barriers were calculated to differ by 0.65 eV or more, the measured difference was typically a third of that, so a ranking of metals is the calculation's, and may not hold in real contacts. The 25 electron barriers that were calculated at 0.6 eV or less, with 1.5 eV or more for holes, were 0.5 eV too low on average. About a fifth of the library was added after this comparison: most of its magnets, ordered alloys and semimetals, every crystal of over 24 atoms, and those with Pr, Nd or a noble gas. Eleven electron barriers with those metals, seven of them Cr's, were then 0.77 eV off, or 0.43 without Cr on BN, which was 2.2 eV too low. Three more were stopped unfinished.", "properties": {"electron barrier": {"bar": "missed, with an error in a change of substrate of 0.63 eV, against a bar of 0.40 and 1.31 for predicting no change", "least_change_taken_as_resolved": "0.65 eV"}, "hole barrier": {"bar": "missed, with an error in a change of substrate of 0.80 eV, against a bar of 0.40 and 1.71 for predicting no change", "least_change_taken_as_resolved": "0.8 eV"}}, "failed": {"a barrier's change between two metals on one substrate": "an error of 0.44 eV, against a bar of 0.40 and 0.38 for predicting no change", "work of separation": "an error in a change of 1.04 J/m², against a bar of 0.45 and 0.54 for predicting no change"}}, "known_limit": "Against measurements of liquid metals on crystals with a gap, this method's works of separation did worse than predicting no change. They are those of ideal, clean faces, and can be many times the measured ones, above all on diamond, SiC and nitrides.", "warnings": ["Nothing tests how far the two crystals would react in time, or whether this interface could be grown. Other faces, endings or oxygen contents can give very different values."], "caution": "Some of these results are doubtful; see the notes after them.", "substrate": {"formula": "SnO2", "space_group": "P4_2/mnm", "lattice_lengths_A": [4.752, 4.752, 3.205], "face": "(110)", "cells_in_the_ending": 1, "outer_planes_before_relaxing": "O, Sn₂O₂ at 1.3 Å, O at 2.6 Å", "on_the_relaxed_bare_face": "each element's outermost atom lies at a depth of 0.0 Å for O and 1.2 Å for Sn", "hse06_gap_eV": 2.85, "r2scan_rvv10_gap_without_spin_orbit_coupling_eV": 1.75, "spin_orbit_coupling_included": true, "bare_ionisation_energy_eV": 9.12, "bare_electron_affinity_eV": 6.27}, "film": {"formula": "Ti5Al2C3", "space_group": "R-3m", "lattice_lengths_A": [3.061, 3.061, 48.44], "face": "(0001)", "cells_in_the_ending": 1, "outer_planes_before_relaxing": "Ti, C at 1.1 Å, Ti at 2.4 Å", "on_the_relaxed_bare_face": "each element's outermost atom lies at a depth of 0.0 Å for Ti, 1.0 Å for C and 7.0 Å for Al", "note": "The lattice lengths are the unstrained crystal's, and the bare levels the strained film's.", "bare_work_function_eV": 4.82}, "fit": "8 cells of Ti₅Al₂C₃(0001) on 3 of SnO₂(110), with [1-210] along [001], in 64.6 Å² and 188 atoms; the film is strained by +4.7% and −4.9% in the plane and +0.4% along its normal", "values": {"electron_barrier_eV": -0.48, "hole_barrier_eV": 3.33, "work_of_separation_J_per_m2": 4.5, "shortest_distance_across_A": 1.92, "interface_dipole_eV": -0.97}, "standard_errors": {"electron_barrier_eV": 0.48, "hole_barrier_eV": 0.48, "interface_dipole_eV": 0.48}, "definitions": {"electron_barrier_eV": "The substrate's conduction edge less the Fermi level.", "hole_barrier_eV": "The Fermi level less the substrate's valence edge.", "work_of_separation_J_per_m2": "The energy to part the interface into two relaxed slabs, with the film still strained.", "shortest_distance_across_A": "The shortest distance between an atom of the substrate and one of the film.", "interface_dipole_eV": "How far joining raises the film's levels against the substrate's, from where a common vacuum level puts them.", "standard_errors": "Rough allowances for tied endings, a field in a slab, charge in r²SCAN's bands or a semimetal's gap on the k-mesh. They aren't statistical, and leave out the method's own error."}, "search": ["the learned potential PET-MAD, with D3's dispersion, relaxed 30 placings of 3 pairs of endings, and has a work of separation of 4.67 J/m² for this one", "SnO₂ ends, before relaxing and in one cell of its face, in O, Sn₂O₂ at 1.3 Å, O at 2.6 Å", "Ti₅Al₂C₃ ends, before relaxing and in one cell of its face, in Ti, C at 1.1 Å, Ti at 2.4 Å"], "other_endings": [], "bonding": "shortest distance across 1.92 Å (Ti–O, the film's atom first); contacts within 1.17 times their covalent radii and 0.7 Å of both atoms' shortest: Ti–O 29.4 per nm² at 1.92–2.59 Å", "structure": {"cell_A": [[3.205, 0.0, 0.0], [0.0, 20.161, 0.0], [0.0, 0.0, 48.0]], "symbols": "O Sn Sn O O O O Sn Sn O O O O Sn Sn O O O O Sn Sn O O O O Sn Sn O O O O Sn Sn O O O O Sn Sn O O O O Sn Sn O O O O Sn Sn O O O O Sn Sn O O O O Sn Sn O O O O Sn Sn O O O O Sn Sn O O O O Sn Sn O O O O Sn Sn O O O O Sn Sn O O O O Sn Sn O O O O Sn Sn O O O Al Ti C Ti Al Ti C Ti C Ti Al Ti C Ti Al Ti C Ti C Ti Al Ti C Ti Al Ti C Ti C Ti Al Ti C Ti Al Ti C Ti C Ti Al Ti C Ti Al Ti C Ti C Ti Al Ti C Ti Al Ti C Ti C Ti Al Ti C Ti Al Ti C Ti C Ti Al Ti C Ti Al Ti C Ti C Ti", "substrate_atoms": 108, "positions_from_the_learned_potential_A": [[3.2, 6.72, 6.61], [3.2, 3.36, 8.05], [1.6, 6.72, 7.78], [1.6, 2.11, 7.79], [1.6, 4.6, 7.78], [0.0, 6.72, 9.23], [3.2, 3.36, 10.04], [3.2, 20.16, 11.27], [1.6, 3.36, 11.36], [1.6, 5.4, 11.32], [1.6, 1.31, 11.32], [0.0, 3.36, 12.62], [0.0, 0.0, 13.37], [0.0, 3.36, 14.67], [1.6, 0.0, 14.67], [1.6, 2.05, 14.67], [1.6, 4.67, 14.67], [0.0, 0.0, 15.98], [0.0, 3.36, 16.73], [0.0, 0.0, 18.03], [1.6, 3.36, 18.03], [1.6, 5.41, 18.03], [1.6, 1.31, 18.03], [0.0, 3.36, 19.34], [0.0, 0.0, 20.09], [3.2, 3.39, 21.38], [1.6, 20.15, 21.43], [1.6, 2.1, 21.52], [1.6, 4.68, 21.43], [0.0, 20.09, 22.68], [3.2, 3.75, 23.61], [3.2, 20.16, 24.78], [1.6, 3.23, 24.74], [1.6, 4.76, 26.2], [1.6, 1.32, 24.32], [3.2, 2.6, 26.29], [3.2, 13.44, 6.61], [3.2, 10.08, 8.05], [1.6, 13.44, 7.78], [1.6, 8.83, 7.79], [1.6, 11.32, 7.78], [0.0, 13.44, 9.23], [3.2, 10.08, 10.04], [3.2, 6.72, 11.27], [1.6, 10.08, 11.36], [1.6, 12.12, 11.32], [1.6, 8.03, 11.32], [0.0, 10.08, 12.62], [0.0, 6.72, 13.37], [0.0, 10.08, 14.67], [1.6, 6.72, 14.67], [1.6, 8.77, 14.67], [1.6, 11.39, 14.67], [0.0, 6.72, 15.98], [0.0, 10.08, 16.73], [0.0, 6.72, 18.03], [1.6, 10.08, 18.03], [1.6, 12.13, 18.03], [1.6, 8.03, 18.03], [0.0, 10.08, 19.34], [0.0, 6.72, 20.09], [3.2, 10.11, 21.36], [1.6, 6.73, 21.37], [1.6, 8.81, 21.53], [1.6, 11.38, 21.36], [0.0, 6.66, 22.69], [3.2, 10.56, 23.51], [3.2, 6.96, 24.72], [1.6, 10.19, 24.73], [1.6, 11.65, 26.18], [1.6, 8.19, 24.36], [3.2, 9.49, 26.1], [3.2, 0.0, 6.61], [3.2, 16.8, 8.05], [1.6, 20.16, 7.78], [1.6, 15.55, 7.79], [1.6, 18.04, 7.78], [0.0, 20.16, 9.23], [3.2, 16.8, 10.04], [3.2, 13.44, 11.27], [1.6, 16.8, 11.36], [1.6, 18.84, 11.32], [1.6, 14.75, 11.32], [0.0, 16.8, 12.62], [0.0, 13.44, 13.37], [0.0, 16.8, 14.67], [1.6, 13.44, 14.67], [1.6, 15.49, 14.67], [1.6, 18.11, 14.67], [0.0, 13.44, 15.98], [0.0, 16.8, 16.73], [0.0, 13.44, 18.03], [1.6, 16.8, 18.03], [1.6, 18.85, 18.03], [1.6, 14.75, 18.03], [0.0, 16.8, 19.34], [0.0, 13.44, 20.09], [0.0, 16.75, 21.37], [1.6, 13.41, 21.31], [1.6, 15.46, 21.45], [1.6, 18.02, 21.56], [3.2, 13.38, 22.61], [0.0, 16.22, 23.68], [0.01, 13.66, 24.59], [1.6, 16.85, 24.81], [1.6, 18.79, 24.47], [1.6, 15.32, 26.29], [3.2, 17.48, 26.26], [1.61, 16.83, 41.39], [3.2, 17.62, 39.15], [0.0, 15.92, 38.0], [1.6, 16.75, 36.85], [3.2, 17.56, 34.59], [1.6, 16.73, 32.3], [3.2, 15.92, 31.23], [3.2, 17.62, 29.93], [1.6, 16.81, 28.67], [3.2, 15.94, 27.56], [0.0, 14.31, 41.39], [1.6, 15.1, 39.15], [1.6, 13.4, 38.0], [3.2, 14.23, 36.85], [1.6, 15.04, 34.59], [3.2, 14.21, 32.3], [1.6, 13.4, 31.24], [1.6, 15.08, 29.92], [3.2, 14.22, 28.61], [1.6, 13.42, 27.5], [1.61, 11.79, 41.39], [3.2, 12.58, 39.15], [0.0, 10.88, 38.0], [1.6, 11.71, 36.85], [3.2, 12.52, 34.59], [1.6, 11.69, 32.3], [3.2, 10.88, 31.25], [3.2, 12.57, 29.94], [1.6, 11.75, 28.72], [3.2, 10.99, 27.53], [0.0, 9.27, 41.39], [1.6, 10.06, 39.15], [1.6, 8.36, 38.0], [3.2, 9.19, 36.85], [1.6, 10.0, 34.59], [3.2, 9.17, 32.3], [1.6, 8.35, 31.21], [1.6, 10.05, 29.94], [3.2, 9.24, 28.67], [1.6, 8.5, 27.51], [1.61, 6.75, 41.39], [3.2, 7.54, 39.15], [0.0, 5.84, 38.0], [1.6, 6.67, 36.85], [3.2, 7.48, 34.59], [1.6, 6.65, 32.3], [3.2, 5.85, 31.22], [3.2, 7.52, 29.87], [1.6, 6.73, 28.48], [3.2, 5.77, 27.39], [0.0, 4.23, 41.39], [1.6, 5.02, 39.15], [1.6, 3.32, 38.0], [3.2, 4.15, 36.85], [1.6, 4.96, 34.59], [3.2, 4.13, 32.3], [1.6, 3.33, 31.24], [1.6, 5.04, 29.91], [3.2, 4.21, 28.69], [1.6, 3.37, 27.64], [1.61, 1.71, 41.39], [3.2, 2.5, 39.15], [0.0, 0.8, 38.0], [1.6, 1.63, 36.85], [3.2, 2.44, 34.59], [1.6, 1.61, 32.3], [3.2, 0.79, 31.23], [3.2, 2.49, 29.96], [1.6, 1.63, 28.65], [3.2, 0.93, 27.55], [0.0, 19.35, 41.39], [1.6, 20.14, 39.15], [1.6, 18.44, 38.0], [3.2, 19.27, 36.85], [1.6, 20.08, 34.59], [3.2, 19.25, 32.3], [1.6, 18.44, 31.24], [1.6, 20.11, 29.91], [3.2, 19.31, 28.6], [1.6, 18.47, 27.51]], "relaxed_positions_A": [[3.2, 6.72, 6.61], [3.2, 3.36, 8.05], [1.6, 6.72, 7.78], [1.6, 2.11, 7.79], [1.6, 4.6, 7.78], [0.0, 6.72, 9.23], [3.2, 3.36, 10.04], [3.2, 20.16, 11.27], [1.6, 3.36, 11.36], [1.6, 5.4, 11.32], [1.6, 1.31, 11.32], [0.0, 3.36, 12.62], [0.0, 0.0, 13.37], [0.0, 3.36, 14.67], [1.6, 0.0, 14.67], [1.6, 2.05, 14.67], [1.6, 4.67, 14.67], [0.0, 0.0, 15.98], [0.0, 3.36, 16.73], [0.0, 0.0, 18.03], [1.6, 3.36, 18.03], [1.6, 5.41, 18.03], [1.6, 1.31, 18.03], [0.0, 3.36, 19.34], [0.0, 0.0, 20.09], [3.2, 3.39, 21.41], [1.6, 20.15, 21.44], [1.6, 2.09, 21.53], [1.6, 4.68, 21.43], [-0.0, 20.02, 22.74], [3.2, 3.68, 23.67], [3.2, 20.06, 24.89], [1.6, 3.16, 24.84], [1.6, 4.68, 26.35], [1.6, 1.26, 24.4], [3.2, 2.5, 26.42], [3.2, 13.44, 6.61], [3.2, 10.08, 8.05], [1.6, 13.44, 7.78], [1.6, 8.83, 7.79], [1.6, 11.32, 7.78], [0.0, 13.44, 9.23], [3.2, 10.08, 10.04], [3.2, 6.72, 11.27], [1.6, 10.08, 11.36], [1.6, 12.12, 11.32], [1.6, 8.03, 11.32], [0.0, 10.08, 12.62], [0.0, 6.72, 13.37], [0.0, 10.08, 14.67], [1.6, 6.72, 14.67], [1.6, 8.77, 14.67], [1.6, 11.39, 14.67], [0.0, 6.72, 15.98], [0.0, 10.08, 16.73], [0.0, 6.72, 18.03], [1.6, 10.08, 18.03], [1.6, 12.13, 18.03], [1.6, 8.03, 18.03], [0.0, 10.08, 19.34], [0.0, 6.72, 20.09], [3.21, 10.16, 21.41], [1.6, 6.75, 21.39], [1.6, 8.84, 21.51], [1.6, 11.44, 21.41], [0.0, 6.68, 22.69], [3.21, 10.47, 23.6], [3.21, 6.88, 24.76], [1.6, 10.13, 24.85], [1.61, 11.51, 26.38], [1.6, 8.15, 24.43], [3.21, 9.39, 26.23], [3.2, 0.0, 6.61], [3.2, 16.8, 8.05], [1.6, 20.16, 7.78], [1.6, 15.55, 7.79], [1.6, 18.04, 7.78], [0.0, 20.16, 9.23], [3.2, 16.8, 10.04], [3.2, 13.44, 11.27], [1.6, 16.8, 11.36], [1.6, 18.84, 11.32], [1.6, 14.75, 11.32], [0.0, 16.8, 12.62], [0.0, 13.44, 13.37], [0.0, 16.8, 14.67], [1.6, 13.44, 14.67], [1.6, 15.49, 14.67], [1.6, 18.11, 14.67], [0.0, 13.44, 15.98], [0.0, 16.8, 16.73], [0.0, 13.44, 18.03], [1.6, 16.8, 18.03], [1.6, 18.85, 18.03], [1.6, 14.75, 18.03], [0.0, 16.8, 19.34], [0.0, 13.44, 20.09], [-0.01, 16.87, 21.32], [1.6, 13.51, 21.34], [1.6, 15.54, 21.42], [1.6, 18.13, 21.24], [3.21, 13.49, 22.64], [-0.02, 17.06, 23.3], [0.05, 13.76, 24.67], [1.58, 16.64, 24.53], [1.6, 18.66, 24.94], [1.6, 14.96, 26.72], [3.2, 17.3, 26.51], [1.61, 16.71, 41.54], [3.21, 17.5, 39.3], [0.01, 15.8, 38.15], [1.61, 16.63, 37.0], [3.2, 17.44, 34.74], [1.6, 16.62, 32.45], [3.2, 15.81, 31.37], [3.2, 17.51, 30.04], [1.6, 16.68, 28.83], [3.2, 15.78, 27.7], [0.01, 14.19, 41.54], [1.61, 14.98, 39.3], [1.61, 13.28, 38.15], [3.21, 14.11, 37.0], [1.6, 14.92, 34.74], [3.2, 14.1, 32.45], [1.6, 13.29, 31.4], [1.6, 14.98, 30.1], [3.21, 14.08, 28.84], [1.6, 13.31, 27.71], [1.61, 11.67, 41.54], [3.21, 12.46, 39.3], [0.01, 10.76, 38.15], [1.61, 11.59, 37.0], [3.2, 12.4, 34.74], [1.6, 11.58, 32.45], [3.2, 10.75, 31.4], [3.2, 12.42, 30.09], [1.6, 11.61, 28.9], [3.21, 10.84, 27.69], [0.01, 9.15, 41.54], [1.61, 9.94, 39.3], [1.61, 8.24, 38.15], [3.21, 9.07, 37.0], [1.6, 9.88, 34.74], [3.2, 9.06, 32.45], [1.6, 8.24, 31.36], [1.6, 9.91, 30.08], [3.2, 9.1, 28.81], [1.6, 8.35, 27.66], [1.61, 6.63, 41.54], [3.21, 7.42, 39.3], [0.01, 5.72, 38.15], [1.61, 6.55, 37.0], [3.2, 7.36, 34.74], [1.6, 6.54, 32.45], [3.2, 5.74, 31.35], [3.2, 7.39, 30.01], [1.6, 6.59, 28.63], [3.2, 5.63, 27.55], [0.01, 4.11, 41.54], [1.61, 4.9, 39.3], [1.61, 3.2, 38.15], [3.21, 4.03, 37.0], [1.6, 4.84, 34.74], [3.2, 4.02, 32.45], [1.6, 3.21, 31.37], [1.6, 4.91, 30.05], [3.2, 4.08, 28.83], [1.6, 3.24, 27.76], [1.61, 1.59, 41.54], [3.21, 2.38, 39.3], [0.01, 0.68, 38.15], [1.61, 1.51, 37.0], [3.2, 2.32, 34.74], [1.6, 1.5, 32.45], [3.2, 0.68, 31.36], [3.2, 2.38, 30.09], [1.6, 1.51, 28.78], [3.2, 0.77, 27.68], [0.01, 19.23, 41.54], [1.61, 20.02, 39.3], [1.61, 18.32, 38.15], [3.21, 19.15, 37.0], [1.6, 19.96, 34.74], [3.2, 19.14, 32.45], [1.6, 18.33, 31.36], [1.6, 19.98, 30.02], [3.2, 19.16, 28.69], [1.6, 18.26, 27.51]], "largest_force_eV_per_A": 0.045}, "notes_on_the_results": {"warnings": ["The Fermi level has reached r²SCAN's own conduction band, whose carriers hold it back, so the barriers are less sure. The edges are read just behind the relaxed atoms.", "A negative barrier's size isn't reliable, since the edges were corrected after the charge had settled, and the k-mesh misses the band's extremum. It means that there is little or no barrier, and that the other is about the gap.", "The joined cell has rearranged, moving an atom of O in SnO₂ by 2.0 Å, and another search could end elsewhere.", "The crystals have begun to react or mix, and the values include that. These atoms have lost at least half of their shortest bonds to their own crystal, and are bonded to the other: 3 O of SnO₂ (from Sn to Ti) and 1 Sn of SnO₂ (from O to Ti)."]}, "run_times": ["structure search with the learned potential PET-MAD and D3 (188 atoms): 483 s on 16 vCPUs (AMD EPYC).", "r²SCAN+rVV10 potentials and edges of a bulk crystal in our DFT code (6 atoms): 6 s on 16 vCPUs (Intel Xeon).", "HSE06 band edges of a bulk crystal in our DFT code (6 atoms): 5 s on 16 vCPUs (AMD EPYC).", "r²SCAN+rVV10 relaxation of a slab in our DFT code, 3 runs (80 to 188 atoms): 74 to 1,871 s each on 16 vCPUs (Intel Xeon).", "r²SCAN+rVV10 single point of a slab in our DFT code (188 atoms): 265 s on 60 vCPUs (Intel Xeon).", "r²SCAN+rVV10 single point of a slab in our DFT code, 2 runs (80 to 108 atoms): 34 to 211 s each on 16 vCPUs (Intel Xeon)."]}